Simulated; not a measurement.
{"material": "Cc Ga₂S₃(010) on R-3m CuInO₂(11-20)", "family": "junctions of semiconductors and insulators", "design": {"substrate": "CuInO2", "film": "Ga2S3", "fit": 1}, "method": "One abrupt interface between two stoichiometric slabs in vacuum, at 0 K, with the film strained to the substrate. Indices are on the axes of each space group's standard setting. Each crystal was relaxed beforehand in r²SCAN+rVV10 in VASP. The learned potential PET-MAD ranked its faces and endings, and with D3 chose the arrangement, and but for magnetic metals and some other magnets set the film's thinning and inner displacements and each slab's far face, which DFT holds as they are. r²SCAN+rVV10 in our DFT code (PAW, 480 eV, dipole correction) relaxed up to 6 Å on each side of the interface, and the same atoms of each slab alone, for up to three pairs of endings. The values are those of the pair with the highest work of separation less the cost of its two cuts, which is the potential's less what the bare slabs gain in DFT. That pair's bare film is then compared, by its shape, with a table, made once beforehand, of the substrates that this library's calculations relaxed for the same cut of its face. Here the most like of them lies clearly above the lowest in a cell that tiles this one, of those with no more paired anions. So the film is also started from that lowest slab, strained to fit, and relaxed and run in the same way as the search's. It ends 0.19 J/m² lower, so the work of separation, the film's bare levels and the dipole are that film's. The field that carries the film's band edges to the interface in the joined cell is still fitted with the search's own film. Band edges are those of the unstrained bulk crystals in HSE06, plus any spin–orbit shift, lined up by the atoms' potentials in each slab's middle, and followed to the interface along any field there. The spin–orbit shifts of CuInO₂ and Ga₂S₃ are from r²SCAN in VASP.", "check_against_measurements": {"summary": "The valence offsets were compared with published measurements on 103 pairs, whatever face was measured, and the conduction offsets on 40, many of them derived from measured gaps. They were 0.91 and 0.93 eV off (root mean square). Half of the valence offsets were within 0.38 eV, but 19 missed by over 1 eV, and the worst by 3.9 eV. Sorted afterwards, those with a face that is said to be made neutral by a partly filled plane, or with a warning of a field, did no better than predicting no change, and those with a gap of over 6 eV were about 1.2 eV off. The work and the dipole are unchecked. About a fifth of the library was added after this comparison: most of its magnets, ordered alloys and semimetals, every crystal of over 24 atoms, and those with Pr, Nd or a noble gas.", "properties": {"valence offset": {"bar": "missed, with a mean error in a change of 0.92 eV, against a bar of 0.35 and 1.76 for predicting no change", "least_change_taken_as_resolved": "0.95 eV"}, "conduction offset": {"bar": "missed, with a mean error in a change of 0.70 eV, against a bar of 0.35 and 1.42 for predicting no change", "least_change_taken_as_resolved": "0.95 eV"}}}, "known_limit": "Our DFT code often warns that a k-mesh, which is shifted off Γ, lacks the crystal's symmetry. For 107 bulk crystals with that warning, the HSE06 gaps were within 0.1 eV of VASP's. Its effect on the slabs is untested.", "warnings": ["Nothing tests how far the two crystals would react in time, or whether this interface could be grown. Other faces, endings or oxygen contents can give very different values."], "caution": "Some of these results are doubtful; see the notes after them.", "substrate": {"formula": "CuInO2", "space_group": "R-3m", "lattice_lengths_A": [3.299, 3.299, 17.358], "face": "(11-20)", "cells_in_the_ending": 1, "outer_planes_before_relaxing": "CuInO₂, CuInO₂ at 1.6 Å", "on_the_relaxed_bare_face": "each element's outermost atom lies at a depth of 0.0 Å for O, 0.1 Å for In and 0.1 Å for Cu", "hse06_gap_eV": 1.68, "r2scan_rvv10_gap_without_spin_orbit_coupling_eV": 0.66, "spin_orbit_coupling_included": true, "bare_ionisation_energy_eV": 5.27, "bare_electron_affinity_eV": 3.59}, "film": {"formula": "Ga2S3", "space_group": "Cc", "lattice_lengths_A": [11.11, 6.403, 7.027], "face": "(010)", "cells_in_the_ending": 1, "outer_planes_before_relaxing": "GaS, GaS₂ at 2.1 Å (the cut goes through a plane of Ga₂S₃, and leaves it partly filled, with GaS)", "on_the_relaxed_bare_face": "each element's outermost atom lies at a depth of 0.0 Å for S and 0.9 Å for Ga", "note": "The lattice lengths are the unstrained crystal's, and the bare levels the strained film's.", "hse06_gap_eV": 2.98, "r2scan_rvv10_gap_without_spin_orbit_coupling_eV": 2.33, "spin_orbit_coupling_included": true, "bare_ionisation_energy_eV": 7.04, "bare_electron_affinity_eV": 4.06}, "fit": "1 cell of Ga₂S₃(010) on 2 of CuInO₂(11-20), with [001] along [2-201], in 66.1 Å² and 172 atoms; the film is strained by +2.9% and −3.9% in the plane and +0.4% along its normal", "values": {"valence_offset_eV": 0.08, "conduction_offset_eV": 1.38, "work_of_separation_J_per_m2": 0.72, "shortest_distance_across_A": 1.9, "interface_dipole_eV": 1.85, "alignment": "between types I and II, as the two valence edges are nearly level"}, "standard_errors": {}, "definitions": {"valence_offset_eV": "The film's valence edge less the substrate's.", "conduction_offset_eV": "The film's conduction edge less the substrate's.", "work_of_separation_J_per_m2": "The energy to part the interface into two relaxed slabs, with the film still strained.", "shortest_distance_across_A": "The shortest distance between an atom of the substrate and one of the film.", "interface_dipole_eV": "How far joining raises the film's levels against the substrate's, from where a common vacuum level puts them."}, "search": ["the learned potential PET-MAD, with D3's dispersion, relaxed 32 placings, and has a work of separation of 0.91 J/m² for this one, against its own bare slabs", "CuInO₂ ends, before relaxing and in one cell of its face, in CuInO₂, CuInO₂ at 1.6 Å", "Ga₂S₃ ends, before relaxing and in one cell of its face, in GaS, GaS₂ at 2.1 Å (the cut goes through a plane of Ga₂S₃, and leaves it partly filled, with GaS)"], "other_endings": [], "bonding": "shortest distance across 1.90 Å (Ga–O, the film's atom first); contacts within 1.17 times their covalent radii and 0.7 Å of both atoms' shortest: Ga–O 3.0 per nm² at 1.90–1.96 Å, S–In 1.5 per nm² at 2.59 Å", "structure": {"cell_A": [[-3.81, 5.786, 0.0], [-7.619, -5.786, 0.0], [0.0, 0.0, 57.6]], "symbols": "Cu In O O Cu In O O Cu In O O Cu In O O Cu In O O Cu In O O Cu In O O Cu In O O Cu In O O Cu In O O Cu In O O Cu In O O Cu In O O Cu In O O Cu In O O Cu In O O Cu In O O Cu In O O Cu In O O Cu In O O Cu In O O Cu In O O Cu In O O Cu In O O Cu In O O Cu In O O Cu In O O Cu In O O S Ga S S Ga Ga S S S Ga Ga S S S Ga Ga S S S Ga Ga S S S Ga Ga S S S Ga Ga S S S Ga Ga S S S Ga Ga S S S Ga Ga S S S Ga Ga S S S Ga Ga S S Ga S", "substrate_atoms": 112, "positions_from_the_learned_potential_A": [[-2.86, -0.01, 7.0], [-6.67, -2.91, 6.97], [-8.39, -1.83, 6.87], [-3.03, 1.81, 6.88], [-3.81, 5.78, 8.61], [-1.9, 2.89, 8.4], [-3.77, 3.97, 8.54], [-7.66, -3.98, 8.54], [-2.85, -0.0, 10.11], [-6.67, -2.89, 10.15], [-8.57, -1.83, 10.12], [-2.85, 1.83, 10.12], [-0.0, 0.0, 11.76], [-1.9, 2.89, 11.76], [-3.81, 3.95, 11.76], [-7.62, -3.95, 11.76], [-2.86, 0.0, 13.41], [-6.67, -2.89, 13.41], [-8.57, -1.83, 13.41], [-2.86, 1.83, 13.41], [-0.0, 0.0, 15.06], [-1.9, 2.89, 15.06], [-3.81, 3.95, 15.06], [-7.62, -3.95, 15.06], [-2.86, 0.0, 16.71], [-6.67, -2.89, 16.71], [-8.57, -1.83, 16.71], [-2.86, 1.83, 16.71], [-0.0, 0.0, 18.36], [-1.9, 2.89, 18.36], [-3.81, 3.95, 18.36], [-7.62, -3.95, 18.36], [-2.86, 0.0, 20.01], [-6.67, -2.89, 20.01], [-8.57, -1.83, 20.01], [-2.86, 1.83, 20.01], [-0.0, 0.0, 21.66], [-1.9, 2.89, 21.66], [-3.81, 3.95, 21.66], [-7.62, -3.95, 21.66], [-2.86, 0.0, 23.31], [-6.67, -2.89, 23.31], [-8.57, -1.83, 23.31], [-2.86, 1.83, 23.31], [-0.04, 0.03, 24.94], [-9.51, -2.82, 24.94], [-3.83, 3.99, 24.93], [-7.62, -3.93, 24.95], [-2.9, -0.04, 26.23], [-6.66, -2.92, 26.69], [-8.6, -1.88, 26.71], [-2.94, 1.77, 26.36], [-5.85, 0.19, 28.19], [-1.84, 2.42, 28.11], [-3.62, 3.66, 28.23], [-7.6, -4.22, 28.08], [-8.57, -0.01, 7.0], [-4.76, 2.88, 6.97], [-2.68, -1.83, 6.87], [-8.75, 1.81, 6.88], [-5.72, -0.01, 8.61], [-7.62, 2.89, 8.4], [-5.68, -1.82, 8.54], [-5.75, 1.8, 8.54], [-8.57, -0.0, 10.11], [-4.76, 2.89, 10.15], [-2.86, -1.83, 10.12], [-8.57, 1.83, 10.12], [-5.71, 0.0, 11.76], [-3.81, -2.89, 11.76], [-5.71, -1.83, 11.76], [-5.71, 1.83, 11.76], [-8.57, 0.0, 13.41], [-4.76, 2.89, 13.41], [-2.86, -1.83, 13.41], [-8.57, 1.83, 13.41], [-5.71, 0.0, 15.06], [-3.81, -2.89, 15.06], [-5.71, -1.83, 15.06], [-5.71, 1.83, 15.06], [-8.57, 0.0, 16.71], [-4.76, 2.89, 16.71], [-2.86, -1.83, 16.71], [-8.57, 1.83, 16.71], [-5.71, 0.0, 18.36], [-3.81, -2.89, 18.36], [-5.71, -1.83, 18.36], [-5.71, 1.83, 18.36], [-8.57, 0.0, 20.01], [-4.76, 2.89, 20.01], [-2.86, -1.83, 20.01], [-8.57, 1.83, 20.01], [-5.71, 0.0, 21.66], [-3.81, -2.89, 21.66], [-5.71, -1.83, 21.66], [-5.71, 1.83, 21.66], [-8.57, 0.0, 23.31], [-4.76, 2.89, 23.31], [-2.86, -1.83, 23.31], [-8.57, 1.83, 23.31], [-5.68, -0.04, 24.99], [-7.64, 2.84, 24.97], [-5.71, -1.86, 24.97], [-5.73, 1.8, 24.95], [-8.55, -0.03, 26.76], [-4.78, 2.9, 26.55], [-2.84, -1.83, 26.54], [-8.53, 1.82, 26.72], [-3.66, 5.53, 28.1], [-3.93, -2.6, 28.27], [-5.71, -1.64, 28.11], [-5.96, 2.1, 28.43], [-7.23, -2.34, 50.73], [-8.43, -0.78, 49.89], [-7.96, -5.15, 48.44], [-8.37, 1.23, 49.09], [-7.54, -2.92, 48.51], [-9.65, 0.21, 47.53], [-6.0, 3.58, 47.36], [-5.93, -1.95, 47.35], [-9.66, -1.97, 48.22], [-1.81, -0.14, 46.9], [-6.0, -2.76, 45.32], [-6.13, 0.74, 45.27], [-2.56, 1.27, 45.44], [-9.82, 0.7, 45.31], [-6.07, 3.03, 45.19], [-4.12, 0.18, 44.28], [-7.98, -2.2, 44.2], [-4.29, 3.88, 44.16], [-4.19, -2.1, 44.06], [-7.95, 0.07, 44.06], [-4.19, 3.03, 42.14], [-8.04, -4.99, 42.07], [-8.03, 0.96, 42.05], [-4.21, 0.74, 42.04], [-7.94, -2.7, 41.94], [-9.84, 0.19, 41.07], [-6.11, 3.64, 40.97], [-6.12, -1.93, 40.96], [-9.95, -2.09, 40.94], [-2.29, 0.14, 40.88], [-6.1, -2.76, 38.92], [-6.13, 0.8, 38.85], [-2.31, 0.96, 38.83], [-9.92, 0.74, 38.82], [-6.04, 3.09, 38.72], [-4.13, 0.19, 37.86], [-8.02, -2.15, 37.76], [-4.22, 3.85, 37.74], [-4.23, -2.09, 37.73], [-8.0, 0.14, 37.66], [-4.16, 2.97, 35.73], [-7.96, -4.99, 35.74], [-8.07, 0.98, 35.62], [-4.17, 0.69, 35.6], [-7.92, -2.71, 35.5], [-9.85, 0.15, 34.59], [-6.08, 3.58, 34.56], [-6.35, -1.66, 34.3], [-9.95, -2.13, 34.53], [-2.18, 0.1, 34.55], [-5.65, -3.03, 32.79], [-6.02, 0.8, 31.75], [-2.13, 0.99, 32.55], [-9.79, 0.67, 32.39], [-5.87, 2.95, 32.35], [-3.9, 0.18, 31.56], [-4.36, 4.07, 31.19], [-4.11, -2.15, 31.29], [-4.55, 2.6, 29.61], [-3.31, 0.67, 29.32]], "relaxed_positions_A": [[-2.86, -0.01, 7.0], [-6.67, -2.91, 6.97], [-8.39, -1.83, 6.87], [-3.03, 1.81, 6.88], [-3.81, 5.78, 8.61], [-1.9, 2.89, 8.4], [-3.77, 3.97, 8.54], [-7.66, -3.98, 8.54], [-2.85, -0.0, 10.11], [-6.67, -2.89, 10.15], [-8.57, -1.83, 10.12], [-2.85, 1.83, 10.12], [0.0, 0.0, 11.76], [-1.9, 2.89, 11.76], [-3.81, 3.95, 11.76], [-7.62, -3.95, 11.76], [-2.86, 0.0, 13.41], [-6.67, -2.89, 13.41], [-8.57, -1.83, 13.41], [-2.86, 1.83, 13.41], [0.0, 0.0, 15.06], [-1.9, 2.89, 15.06], [-3.81, 3.95, 15.06], [-7.62, -3.95, 15.06], [-2.86, 0.0, 16.71], [-6.67, -2.89, 16.71], [-8.57, -1.83, 16.71], [-2.86, 1.83, 16.71], [0.0, 0.0, 18.36], [-1.9, 2.89, 18.36], [-3.81, 3.95, 18.36], [-7.62, -3.95, 18.36], [-2.86, 0.0, 20.01], [-6.67, -2.89, 20.01], [-8.57, -1.83, 20.01], [-2.86, 1.83, 20.01], [0.0, 0.0, 21.66], [-1.9, 2.89, 21.66], [-3.81, 3.95, 21.66], [-7.62, -3.95, 21.66], [-2.86, 0.0, 23.31], [-6.67, -2.89, 23.31], [-8.57, -1.83, 23.31], [-2.86, 1.83, 23.31], [-0.05, 0.04, 24.96], [-9.51, -2.82, 24.94], [-3.82, 3.99, 24.94], [-7.62, -3.92, 24.96], [-2.88, -0.04, 26.22], [-6.66, -2.91, 26.69], [-8.59, -1.88, 26.71], [-2.93, 1.78, 26.37], [-5.9, 0.19, 28.15], [-1.83, 2.43, 28.1], [-3.62, 3.67, 28.23], [-7.6, -4.21, 28.09], [-8.57, -0.01, 7.0], [-4.76, 2.88, 6.97], [-2.68, -1.83, 6.87], [-8.75, 1.81, 6.88], [-5.72, -0.01, 8.61], [-7.62, 2.89, 8.4], [-5.68, -1.82, 8.54], [-5.75, 1.8, 8.54], [-8.57, -0.0, 10.11], [-4.76, 2.89, 10.15], [-2.86, -1.83, 10.12], [-8.57, 1.83, 10.12], [-5.71, 0.0, 11.76], [-3.81, -2.89, 11.76], [-5.71, -1.83, 11.76], [-5.71, 1.83, 11.76], [-8.57, 0.0, 13.41], [-4.76, 2.89, 13.41], [-2.86, -1.83, 13.41], [-8.57, 1.83, 13.41], [-5.71, 0.0, 15.06], [-3.81, -2.89, 15.06], [-5.71, -1.83, 15.06], [-5.71, 1.83, 15.06], [-8.57, 0.0, 16.71], [-4.76, 2.89, 16.71], [-2.86, -1.83, 16.71], [-8.57, 1.83, 16.71], [-5.71, 0.0, 18.36], [-3.81, -2.89, 18.36], [-5.71, -1.83, 18.36], [-5.71, 1.83, 18.36], [-8.57, 0.0, 20.01], [-4.76, 2.89, 20.01], [-2.86, -1.83, 20.01], [-8.57, 1.83, 20.01], [-5.71, 0.0, 21.66], [-3.81, -2.89, 21.66], [-5.71, -1.83, 21.66], [-5.71, 1.83, 21.66], [-8.57, 0.0, 23.31], [-4.76, 2.89, 23.31], [-2.86, -1.83, 23.31], [-8.57, 1.83, 23.31], [-5.68, -0.04, 25.0], [-7.64, 2.84, 24.97], [-5.71, -1.87, 24.97], [-5.72, 1.8, 24.96], [-8.54, -0.03, 26.76], [-4.77, 2.9, 26.55], [-2.83, -1.83, 26.54], [-8.52, 1.82, 26.72], [-3.65, 5.54, 28.09], [-3.92, -2.6, 28.25], [-5.7, -1.64, 28.11], [-5.95, 2.09, 28.43], [-7.25, -2.37, 50.77], [-8.45, -0.81, 49.92], [-7.97, -5.18, 48.48], [-8.38, 1.2, 49.12], [-7.56, -2.95, 48.54], [-9.67, 0.18, 47.57], [-6.02, 3.55, 47.39], [-5.94, -1.98, 47.39], [-9.67, -1.99, 48.25], [-1.82, -0.17, 46.93], [-6.02, -2.79, 45.35], [-6.15, 0.71, 45.3], [-2.57, 1.24, 45.48], [-9.83, 0.67, 45.34], [-6.08, 3.0, 45.23], [-4.13, 0.15, 44.32], [-7.99, -2.23, 44.24], [-4.31, 3.85, 44.2], [-4.2, -2.13, 44.1], [-7.97, 0.05, 44.09], [-4.21, 3.0, 42.17], [-8.05, -5.01, 42.1], [-8.04, 0.93, 42.08], [-4.22, 0.72, 42.07], [-7.95, -2.73, 41.97], [-9.86, 0.16, 41.11], [-6.13, 3.61, 41.01], [-6.14, -1.96, 41.0], [-9.96, -2.12, 40.98], [-2.3, 0.11, 40.91], [-6.11, -2.79, 38.96], [-6.15, 0.77, 38.88], [-2.33, 0.93, 38.87], [-9.94, 0.72, 38.86], [-6.05, 3.06, 38.76], [-4.14, 0.16, 37.89], [-8.03, -2.18, 37.79], [-4.23, 3.82, 37.78], [-4.24, -2.12, 37.76], [-8.02, 0.11, 37.69], [-4.17, 2.94, 35.77], [-7.97, -5.01, 35.78], [-8.09, 0.96, 35.66], [-4.18, 0.67, 35.64], [-7.94, -2.74, 35.53], [-9.86, 0.13, 34.62], [-6.08, 3.55, 34.59], [-6.38, -1.67, 34.33], [-9.96, -2.15, 34.57], [-2.18, 0.08, 34.58], [-5.67, -3.04, 32.82], [-6.03, 0.76, 31.82], [-2.13, 0.98, 32.59], [-9.79, 0.66, 32.43], [-5.89, 2.92, 32.37], [-3.9, 0.17, 31.58], [-4.41, 4.07, 31.19], [-4.13, -2.16, 31.33], [-4.54, 2.61, 29.59], [-3.29, 0.7, 29.36]], "largest_force_eV_per_A": 0.036}, "notes_on_the_results": {"warnings": ["Ga₂S₃'s bare levels, and so the dipole, are those of its partly filled plane, and may be far from a real surface's. So may the line-up, where the crystals hardly bond.", "Alone, the slab of Ga₂S₃ has rearranged, moving an atom of S by 3.7 Å. Its bare levels are that slab's, and the work is measured against it.", "The joined cell is the search's own, and wasn't started again from the lower bare film, so it may not be the lowest. A lower one would have a higher work, and could have another line-up and dipole.", "The comparison with measurements had each search's own bare slabs and joined cell, so it doesn't test a work that is found this way."]}, "run_times": ["structure search with the learned potential PET-MAD and D3 (172 atoms): 361 s on 16 vCPUs (Intel Xeon).", "r²SCAN+rVV10 potentials and edges of a bulk crystal in our DFT code, 2 runs (4 to 10 atoms): 5 to 16 s each on 16 vCPUs (AMD EPYC, Intel Xeon).", "HSE06 band edges of a bulk crystal in our DFT code, 2 runs (4 to 10 atoms): 9 to 13 s each on 16 vCPUs (AMD EPYC).", "r²SCAN+rVV10 relaxation of a slab in our DFT code, 3 runs (60 to 172 atoms): 40 to 238 s each on 16 vCPUs (AMD EPYC).", "r²SCAN+rVV10 single point of a slab in our DFT code, 3 runs (60 to 172 atoms): 26 to 258 s each on 16 vCPUs (AMD EPYC, Intel Xeon).", "r²SCAN+rVV10 relaxation of the film that starts from the table's slab in our DFT code (60 atoms): 56 s on 16 vCPUs (Intel Xeon).", "r²SCAN+rVV10 single point of the film that starts from the table's slab in our DFT code (60 atoms): 36 s on 16 vCPUs (Intel Xeon).", "HSE06 band edges of CuInO₂, at listed points and over the zone, in our DFT code (4 atoms): 18 s on 16 vCPUs (Intel Xeon).", "HSE06 band edges of Ga₂S₃, at listed points and over the zone, in our DFT code (10 atoms): 22 s on 16 vCPUs (AMD EPYC)."]}